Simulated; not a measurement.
{"series": "The size of Zr on a site of Ga in crystals with a gap, at the charge +1", "what_changes": "the host", "about": "These values are gathered from the members' own records, and the series may have further members that aren't given here. A pair of members is compared in the methods that have both. The methods disagree on it if two put it in opposite orders, each by more than any stated margin, and it's otherwise too close to tell if one is within that margin. Signs are counted likewise. A percentage is null where the mean size is within the margin. Agreement between methods doesn't show that they're right.", "quantities": [{"quantity": "the relaxation volume with the Fermi level tied to the conduction band's edge, in Å³", "methods_and_checks": ["Plane-wave PAW DFT, from supercells' stresses, with each method on its own lattice. Against measurements, and as a share of their mean size, HSE06 missed the volumes of 12 dopants in Si, Ge, GaAs and diamond by 20% on average, the pressure shifts of 16 levels in Si, Ge, GaAs and InP by 19%, and the traceless dipoles of 6 defects in Si and diamond by 26%, with every clear sign right. Most of those levels' shifts are largely the band's own. No other host was checked, and so no oxide or nitride."], "members": [{"member": "In0.5Ga0.5As ordered in (001) planes", "HSE06": 30.6, "DD-r²SCAN": 30.5, "r²SCAN": 30.1}, {"member": "crystalline InGaZnO4 with Ga and Zn ordered", "HSE06": 15.7, "DD-r²SCAN": 15.4, "r²SCAN": 15.1}, {"member": "wurtzite GaN", "HSE06": 13.9, "DD-r²SCAN": 13.9, "r²SCAN": 13.8}, {"member": "zinc-blende GaAs", "HSE06": 33.1, "DD-r²SCAN": 33.1, "r²SCAN": 32.7}, {"member": "zinc-blende GaP", "HSE06": 10.5, "DD-r²SCAN": 11.2, "r²SCAN": 11.2}, {"member": "β-Ga2O3", "HSE06": 15.7, "DD-r²SCAN": 15.7, "r²SCAN": 15.5}], "agreement": {"margin": 0.7, "all methods": {"on_each_member's_sign": {"agree": 6, "disagree": 0}, "on_each_pair's_order": {"agree": 14, "disagree": 0, "too_close_to_tell": 1}}, "DD-r²SCAN against HSE06": {"on_each_member's_sign": {"agree": 6, "disagree": 0}, "on_each_pair's_order": {"agree": 14, "disagree": 0, "too_close_to_tell": 1}, "mean_difference": 0.05, "mean_absolute_difference_as_percent_of_the_mean_size": 0.9, "mean_absolute_difference_in_changes_between_members_as_percent_of_their_mean_size": 3.2}, "r²SCAN against HSE06": {"on_each_member's_sign": {"agree": 6, "disagree": 0}, "on_each_pair's_order": {"agree": 14, "disagree": 0, "too_close_to_tell": 1}, "mean_difference": -0.183, "mean_absolute_difference_as_percent_of_the_mean_size": 2.1, "mean_absolute_difference_in_changes_between_members_as_percent_of_their_mean_size": 4.8}}}]}